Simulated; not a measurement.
{"property": "local vibrational modes of a defect", "host": "bixbyite Y₂O₃", "formula": "Y2O3", "defect": "Al on a site of Y paired with Zr on a site of Y", "symbol": "Al_Y–Zr_Y", "charge": "+2", "space_group_of_the_host": "Ia-3", "series": ["Local modes of Al on a site of Y paired with another defect, in bixbyite Y₂O₃", "Local modes of Al_Y–Zr_Y in bixbyite Y₂O₃, by charge", "Local modes of Al_Y–Zr_Y(+2) across hosts"], "method": "Every value is calculated by DFT, and not measured, in the plane-wave PAW program VASP 6.6.1, and is in the meta-GGA r²SCAN unless it's under another method's name. The cell has 80 sites, on the lattice of r²SCAN in our DFT code, with one mean-value k-point, a cutoff of 500 eV and the PAW files Al, O_GW_new, Y_sv and Zr_sv_GW. Its charge has a uniform background, and its forces no correction for that. Each run began with a rough one in PBEsol, from neutral atoms, whose mismatch in charge can set off a BRMIX warning there. The form and spin that it starts from were the lowest at this charge in HSE06, in a search of many sites, shapes and spins in our DFT code, on an earlier build, in which this charge is stable for some Fermi levels. That leaves out states whose carrier spreads into the host's bands. Such a search misses a lower form in about 4% of cases. r²SCAN relaxed that start, and moved the light atom (Al#1) by ±0.02 Å along three axes. The other force constants began as the perfect supercell's in r²SCAN, with guessed springs for new bonds. Those that a local mode needs were then calculated, by further moves along it, until at least 95% of it lay along calculated moves. That analysis is by our own code. To compare methods, the screened hybrid HSE06 and the GGAs PBEsol and RPBE were each set to relax the defect in that cell, and to move it there along the highest of those modes, up to three (only the highest of a degenerate set), allowing for a small change in their shape. All keep that one lattice. Each method's own would change its values. There is no dispersion term, spin–orbit coupling, temperature or zero-point expansion of the lattice.", "lab_check": "For modes of heavier atoms, r²SCAN passed a check against 45 measured lines in semiconductors, with none in an oxide. It found no mode for one. Its harmonic values of the rest were 2.0% off on average and 9% at worst, and its changes between defects in one host were 8% off, with the right sign in 269 of the 270 that were over 3%. HSE06 was about 2% off, and PBEsol and RPBE 3 to 4% too low. Over both H and heavier atoms, 45 isotope shifts were 4.6% off. Most of the measured lines were read in abstracts, reviews and tables, and no mode in a gap of the host's bands was among them.", "known_error": "In 95 defects in oxides, nitrides and other crystals with wide gaps, a cell of about twice this size changed local modes by 0.5% on average and 2.6% at most, but for one that relaxed otherwise. A 2×2×2 k-mesh changed those of about 120 defects by 0.2% on average and 3% at most. Harder PAW files at 950 eV changed 115 defects' modes by 0.5% on average and 7% at most. Moving every atom changed three defects' by at most 0.2%. A mode near a band's edge can count as local in one cell and not in another, and one can be missed if it's weakly localised, above all in a gap, or if it lies mostly on a displaced neighbour. Under 1,000 cm⁻¹ HSE06's values, which come from its forces, are now and then rough. ", "definitions": "A local mode here lies outside the perfect crystal's phonon bands (over 1% above their top, or in a gap and 2.5% clear of them), and has at least 30% of its kinetic energy on the light atoms and their neighbours. The defect's other atoms may have modes of their own, which are given apart, and only where they were calculated and lie over 2% above the bands. The point group is that of the atoms within about 3 Å of the defect, to 0.05 Å. Modes that it makes degenerate are given as one, at their mean, since the cell's shape and its k-points can split them, and can lower the point group too. Wavenumbers are harmonic unless they're called anharmonic, and are for each element's commonest isotope. Whether a mode shows in infrared absorption or Raman scattering isn't calculated. A light atom's force constants and own wavenumbers are with every other atom held, along its three principal axes, and aren't lines of a spectrum. Its quartiles are those of the wavenumbers among which its kinetic energy along that axis is shared once all atoms move. Inside the host's bands these are rough, since they rest mostly on the perfect crystal's force constants, and are no sharp lines. A small v is a vacancy.", "structure_in_r²SCAN": {"shape": "One Al lies on a 6-fold site of Y, with 4 O at 1.84 to 1.87 Å. One Zr lies on a 6-fold site of Y, with 6 O at 2.02 to 2.31 Å. Those two atoms are 3.50 Å apart.", "point_group": "C1", "atoms_Å": {"Al#1": "0.000 0.000 0.000", "O#2": "1.154 -0.981 1.041", "O#3": "1.122 0.959 -1.100", "O#4": "-0.903 1.053 1.246", "O#5": "-0.914 -1.161 -1.139", "Zr#6": "0.025 2.278 -2.653", "O#7": "-1.713 -1.769 1.433"}, "largest_force_left_eV/Å": 0.007}, "electrons_in_r²SCAN": {"net_spin_μB": 1, "moments_in_the_atoms'_spheres_μB": {"O#4": 0.05, "O#5": 0.12, "O#7": 0.57}, "least_gap_within_one_spin_at_the_k_point_eV": 0.62, "energies_of_other_net_spins_above_it_unrelaxed_eV": {"3 μB": 4.82}}, "top_of_the_host's_phonon_bands_in_r²SCAN": "619 cm⁻¹, from the force constants of a perfect cell of 160 sites. Those lack the long-range field of the longest longitudinal optical waves, which may lie higher, or in a gap. Without that field a gap among the optical bands can also close, and a mode in it then isn't listed.", "local_modes": [{"r²SCAN_wavenumber_cm⁻¹": 626, "degeneracy": 1, "lies": "1% above the host's phonon bands, but so near them that the longest longitudinal optical waves, which the cell lacks, may reach it", "motion": "It mainly stretches O#2–Al#1.", "shares_of_its_kinetic_energy": {"O#2": 0.41, "Al#1": 0.14, "O#3": 0.03}, "moves_for_a_longest_of_1": {"Al#1": "-0.35 0.18 -0.21", "O#2": "0.64 -0.54 0.55", "O#3": "0.23 0.08 -0.11", "O#4": "0.00 0.02 0.08", "O#5": "0.05 -0.04 0.03", "O#7": "0.08 -0.02 0.08"}, "changes_of_bonds_with_those_moves": {"Al#1–O#2": 1.43, "Al#1–O#3": 0.24, "Al#1–O#5": -0.2}, "isotopes_in_r²SCAN": [{"change": "¹⁸O in place of ¹⁶O at O#2", "no_value": "It then mixes with other modes, or no longer counts as local."}], "by_method_cm⁻¹": {"r²SCAN": 626, "HSE06": 624, "PBEsol": 592, "RPBE": 610}, "methods'_range_as_%_of_their_mean": 5.6}], "modes_above_the_bands_on_the_defect's_other_atoms": [{"r²SCAN_wavenumber_cm⁻¹": 665, "atom_with_the_largest_share": "O (37%), 2.8 Å from the nearest light atom, with Zr at 2.02 Å, Y at 2.23 Å, Y at 2.27 Å, O at 2.70 Å and Al at 2.76 Å"}], "light_atoms_in_r²SCAN": [{"atom": "Al#1", "neighbours_Å": {"O#2": 1.838, "O#3": 1.841, "O#4": 1.865, "O#5": 1.866}, "principal_axes": [{"axis": "-0.66 -0.28 0.69", "force_constant_eV/Å²": 18.5, "own_wavenumber_cm⁻¹": 432, "quartiles_cm⁻¹": [260, 410, 520]}, {"axis": "0.56 0.43 0.71", "force_constant_eV/Å²": 16.9, "own_wavenumber_cm⁻¹": 413, "quartiles_cm⁻¹": [200, 410, 520]}, {"axis": "0.50 -0.86 0.13", "force_constant_eV/Å²": 16.3, "own_wavenumber_cm⁻¹": 405, "quartiles_cm⁻¹": [220, 370, 500]}]}], "bonds_by_method_Å": {"mean from Al#1 to O#2, O#3, O#4 and O#5": {"r²SCAN": 1.852, "HSE06": 1.856, "PBEsol": 1.87, "RPBE": 1.866}}, "host_crystal": {"primitive_cell_Å": ["5.3045 5.3045 5.3045", "5.3045 -5.3045 -5.3045", "-5.3045 5.3045 -5.3045"], "supercell_matrices": {"80 sites": [[1, 0, 1], [0, 1, 1], [-1, -1, 0]]}}, "run_times": ["r²SCAN relaxation, force constants and local modes, in VASP, in the small cell (80 atoms): 12,281 s on 16 vCPUs (AMD EPYC).", "HSE06 relaxation and displacements, in VASP, in the small cell (80 atoms): 7,791 s on 32 vCPUs (Intel Xeon).", "PBEsol relaxation and displacements, in VASP, in the small cell (80 atoms): 1,746 s on 16 vCPUs (AMD EPYC).", "RPBE relaxation and displacements, in VASP, in the small cell (80 atoms): 1,898 s on 16 vCPUs (AMD EPYC).", "r²SCAN single point at another spin, in VASP, in the small cell (80 atoms): 426 s on 16 vCPUs (Intel Xeon)."]}